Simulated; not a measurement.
{"material": "amorphous Si₇₁Y₁₃Al₉Ti₇ oxynitride with 5% N", "family": "silicate, aluminate and oxynitride glasses", "design": {"Al": 9, "Mg": 0, "Sr": 0, "La": 0, "Y": 13, "Sc": 0, "Ta": 0, "Ti": 7, "nitrogen": 5}, "nominal_atomic_percent": {"Si": 24.97, "Y": 4.57, "Al": 3.17, "Ti": 2.46, "O": 61.59, "N": 3.24}, "method": "One small cell of this glass, which a learned potential quenched from the melt. r²SCAN in the DFT code relaxed the atoms without spin, in a cell whose volume the potential had set, and HSE06 was run on the result. A gap lies between a cell's highest filled and lowest empty levels at Γ, so tail and defect states count. The formation energy is from the elements' crystals and O₂ and N₂ molecules, with no correction. The quench is many orders of magnitude faster than any real melt's, and the glass has no hydrogen or pores, so a deposited film may be denser or lighter. This composition may crystallise, unmix or lose nitrogen when it is really melted.", "check_against_measurements": "None of these values has been checked against measurements.", "atoms_in_the_cell": {"Al": 3, "N": 3, "O": 50, "Si": 20, "Ti": 2, "Y": 4}, "shows_crystalline_order": false, "formation_energy_ev_per_atom": -2.922, "r2scan_gap_ev": 3.779, "hse06_gap_ev": 5.095, "relaxation": {"converged": true, "steps": 13, "energy_change_ev": -0.346, "largest_force_left_ev_per_angstrom": 0.03}, "structure_from_the_learned_potential": {"cubic_cell_side_angstrom": 10.561, "positions_angstrom": {"Al": [[7.22, 1.436, 7.426], [1.302, 1.146, 5.353], [2.308, 6.117, 5.617]], "N": [[2.604, 2.315, 4.874], [8.729, 1.315, 8.35], [2.483, 1.135, 2.208]], "O": [[6.905, 3.227, 7.718], [8.526, 6.69, 5.294], [4.517, 2.123, 0.604], [4.861, 1.363, 3.645], [7.576, 6.399, 8.648], [1.429, 8.489, 0.621], [4.777, 2.868, 6.351], [10.173, 7.064, 1.972], [0.01, 1.726, 6.402], [4.101, 9.63, 6.844], [3.828, 6.321, 4.61], [5.853, 7.95, 9.981], [0.59, 5.883, 5.28], [8.657, 10.461, 0.141], [8.284, 0.999, 2.764], [3.313, 10.185, 10.504], [4.006, 8.172, 1.431], [9.269, 4.289, 6.334], [7.692, 7.339, 1.339], [6.492, 4.679, 5.361], [3.126, 7.209, 9.813], [0.234, 0.182, 8.82], [1.685, 10.159, 5.91], [4.96, 5.743, 8.739], [5.673, 7.391, 3.062], [0.303, 3.012, 8.699], [5.919, 7.802, 7.311], [0.295, 1.297, 3.898], [2.789, 4.664, 6.391], [3.84, 3.501, 2.67], [0.539, 9.58, 2.724], [9.666, 7.068, 10.041], [2.398, 7.667, 6.406], [6.317, 3.923, 1.503], [8.773, 8.943, 8.472], [6.356, 10.553, 7.662], [2.206, 2.068, 10.169], [9.827, 6.451, 7.571], [3.549, 9.086, 4.381], [7.206, 2.0, 5.647], [8.334, 2.525, 0.598], [8.671, 5.034, 0.59], [2.441, 4.625, 9.226], [6.367, 9.235, 5.334], [10.499, 1.205, 1.322], [8.603, 3.862, 2.964], [6.269, 9.837, 1.749], [4.161, 4.922, 0.518], [2.579, 2.434, 7.614], [1.959, 7.291, 2.913]], "Si": [[1.975, 3.091, 8.961], [5.682, 9.391, 6.805], [8.981, 7.345, 8.624], [6.011, 6.983, 8.73], [8.87, 1.105, 1.253], [3.446, 2.063, 3.409], [7.946, 3.844, 1.515], [0.852, 8.107, 2.098], [3.629, 5.648, 9.718], [2.869, 9.101, 5.9], [9.715, 5.866, 5.972], [3.152, 1.161, 0.58], [9.185, 10.391, 9.164], [6.273, 3.36, 6.168], [10.372, 1.55, 7.99], [9.045, 6.633, 0.919], [2.992, 8.564, 0.213], [4.727, 3.608, 1.316], [0.861, 0.619, 2.515], [3.188, 3.144, 6.236]], "Ti": [[3.742, 7.603, 3.345], [6.043, 8.188, 1.317]], "Y": [[6.419, 6.795, 5.034], [9.169, 2.699, 4.613], [8.749, 4.158, 8.527], [6.471, 0.129, 3.665]]}}, "structure_relaxed_by_dft": {"cubic_cell_side_angstrom": 10.561, "positions_angstrom": {"Al": [[7.182, 1.485, 7.511], [1.339, 1.115, 5.376], [2.397, 6.142, 5.553]], "N": [[2.687, 2.224, 4.864], [8.74, 1.283, 8.342], [2.487, 1.08, 2.175]], "O": [[6.912, 3.298, 7.847], [8.59, 6.767, 5.288], [4.489, 2.078, 0.571], [4.897, 1.259, 3.54], [7.553, 6.429, 8.605], [1.424, 8.399, 0.637], [4.844, 2.833, 6.382], [10.129, 7.049, 2.006], [0.023, 1.732, 6.391], [4.078, 9.716, 6.896], [3.942, 6.43, 4.524], [5.81, 7.951, 9.932], [0.651, 5.905, 5.301], [8.746, 10.407, 0.154], [8.258, 0.849, 2.801], [3.258, 10.128, 10.482], [4.009, 8.123, 1.408], [9.278, 4.323, 6.288], [7.613, 7.256, 1.341], [6.444, 4.862, 5.6], [3.113, 7.174, 9.78], [0.261, 0.183, 8.811], [1.626, 10.126, 5.999], [4.95, 5.728, 8.699], [5.75, 7.973, 3.181], [0.306, 2.995, 8.674], [5.869, 7.839, 7.296], [0.335, 1.255, 3.916], [2.919, 4.66, 6.255], [3.841, 3.454, 2.661], [0.485, 9.578, 2.676], [9.612, 6.988, 10.066], [2.492, 7.642, 6.426], [6.267, 3.907, 1.48], [8.839, 8.929, 8.483], [6.32, 0.041, 7.788], [2.201, 2.035, 10.117], [9.831, 6.409, 7.597], [3.509, 9.18, 4.441], [7.248, 2.127, 5.762], [8.248, 2.432, 0.665], [8.661, 4.965, 0.67], [2.447, 4.608, 9.146], [6.401, 9.336, 5.443], [10.462, 1.258, 1.375], [8.47, 3.784, 3.021], [6.304, 9.899, 1.385], [4.123, 4.877, 0.476], [2.575, 2.441, 7.55], [1.947, 7.38, 3.015]], "Si": [[1.985, 3.071, 8.911], [5.663, 9.469, 6.872], [8.982, 7.332, 8.636], [5.973, 6.992, 8.691], [8.847, 1.039, 1.297], [3.486, 1.99, 3.373], [7.883, 3.771, 1.543], [0.823, 8.084, 2.12], [3.625, 5.623, 9.678], [2.862, 9.125, 5.978], [9.761, 5.9, 5.943], [3.134, 1.111, 0.541], [9.221, 10.385, 9.169], [6.302, 3.468, 6.277], [10.375, 1.529, 7.969], [8.991, 6.58, 0.958], [2.974, 8.504, 0.206], [4.689, 3.563, 1.285], [0.853, 0.606, 2.507], [3.258, 3.118, 6.185]], "Ti": [[3.746, 7.76, 3.367], [6.021, 8.234, 1.242]], "Y": [[6.472, 6.951, 5.06], [9.121, 2.557, 4.577], [8.814, 4.254, 8.424], [6.358, 10.396, 3.5]]}}, "run_times": ["a learned potential's quench at 7 K/ps in LAMMPS, 4 melts to a run, 4 runs (401 atoms): 5,648 to 5,798 s each on 4 vCPUs (AMD EPYC).", "a learned potential's quench of 6 small cells in LAMMPS (82 atoms): 468 s on 4 vCPUs (AMD EPYC).", "r²SCAN relaxation, 6 runs (80 to 82 atoms): 29 to 107 s each on 16 vCPUs (AMD EPYC).", "r²SCAN single point, 6 runs (80 to 82 atoms): 7 to 15 s each on 16 vCPUs (AMD EPYC).", "HSE06 single point, 6 runs (80 to 82 atoms): 13 to 25 s each on 16 vCPUs (AMD EPYC)."]}